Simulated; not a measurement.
{"material": "Pm-3m AuZn(110) on R3c BiAlO₃(11-20)", "family": "metals on semiconductors and insulators", "design": {"substrate": "BiAlO3", "film": "AuZn", "fit": 1}, "method": "One abrupt interface between two stoichiometric slabs in vacuum, at 0 K, with the film strained to the substrate. Indices are on the axes of each space group's standard setting. Each crystal was relaxed beforehand in r²SCAN+rVV10 in VASP. The learned potential PET-MAD ranked its faces and endings, and with D3 chose the arrangement, and but for magnetic metals and some other magnets set the film's thinning and inner displacements and each slab's far face, which DFT holds as they are. r²SCAN+rVV10 in our DFT code (PAW, 480 eV, dipole correction) relaxed up to 6 Å on each side of the interface, and the same atoms of each slab alone, for up to three pairs of endings. The values are those of the pair with the highest work of separation less the cost of its two cuts, which is the potential's less what the bare slabs gain in DFT. That pair's bare substrate is then looked up in a table, made once beforehand, of the slabs that this library's calculations relaxed for the same cut of that face. The lowest in the same cell and on the same k-mesh is taken, unless one on another mesh, or in a smaller cell that tiles this one, is clearly lower. Any with more paired anions is passed over. The table's slab is run as it stands, in this cell and on this k-mesh, and here it's 0.24 J/m² lower than the search's own. So the work of separation, the substrate's bare levels and the dipole are that slab's. The bare film is the search's own, and may not be its lowest. The field that carries the joined cell's band edges to the interface is still fitted with the search's own slab. Band edges are those of the unstrained bulk crystals in HSE06, plus any spin–orbit shift, lined up by the atoms' potentials in each slab's middle, and followed to the interface along any field there. The spin–orbit shifts of BiAlO₃ are HSE06's own, on that build. They're how far the whole zone's edges move, against the mean potential, when the coupling is turned on.", "check_against_measurements": {"summary": "The barriers were compared with published measurements on 249 pairs, whatever face was measured and with a pair's two barriers related by its measured gap, and were 0.45 eV off for electrons and 0.53 for holes (root mean square), with the largest misses on wide gaps. Their differences between two substrates under one metal beat predicting none, though for electrons only narrowly without the gaps of over 5 eV, but those between two metals on one substrate didn't: they were 0.44 eV off against 0.38, though 70% of those measured at 0.2 eV or more had the right sign. The works were compared with those of 62 pairs, mostly from liquid drops on ceramics or glass and then raised by 28% (the median by which the solid metals' calculated surface energies exceed their liquids' measured surface tensions), and were 0.76 J/m² too high on average, most of all on nitrides, SiC and diamond, and their differences were worse than predicting none (1.04 against 0.54 J/m²). The dipole is unchecked. Where two metals' barriers were calculated to differ by 0.65 eV or more, the measured difference was typically a third of that, so a ranking of metals is the calculation's, and may not hold in real contacts. The 25 electron barriers that were calculated at 0.6 eV or less, with 1.5 eV or more for holes, were 0.5 eV too low on average. About a fifth of the library was added after this comparison: most of its magnets, ordered alloys and semimetals, every crystal of over 24 atoms, and those with Pr, Nd or a noble gas. Eleven electron barriers with those metals, seven of them Cr's, were then 0.77 eV off, or 0.43 without Cr on BN, which was 2.2 eV too low. Three more were stopped unfinished.", "properties": {"electron barrier": {"bar": "missed, with an error in a change of substrate of 0.63 eV, against a bar of 0.40 and 1.31 for predicting no change", "least_change_taken_as_resolved": "0.65 eV"}, "hole barrier": {"bar": "missed, with an error in a change of substrate of 0.80 eV, against a bar of 0.40 and 1.71 for predicting no change", "least_change_taken_as_resolved": "0.8 eV"}}, "failed": {"a barrier's change between two metals on one substrate": "an error of 0.44 eV, against a bar of 0.40 and 0.38 for predicting no change", "work of separation": "an error in a change of 1.04 J/m², against a bar of 0.45 and 0.54 for predicting no change"}}, "known_limit": "Against measurements of liquid metals on crystals with a gap, this method's works of separation did worse than predicting no change. They are those of ideal, clean faces, and can be many times the measured ones, above all on diamond, SiC and nitrides. Our DFT code often warns that a k-mesh, which is shifted off Γ, lacks the crystal's symmetry. For 107 bulk crystals with that warning, the HSE06 gaps were within 0.1 eV of VASP's. Its effect on the slabs is untested.", "warnings": ["Nothing tests how far the two crystals would react in time, or whether this interface could be grown. Other faces, endings or oxygen contents can give very different values."], "caution": "Some of these results are doubtful; see the notes after them.", "substrate": {"formula": "BiAlO3", "space_group": "R3c", "lattice_lengths_A": [5.351, 5.351, 13.242], "face": "(11-20)", "cells_in_the_ending": 1, "outer_planes_before_relaxing": "O₂, Bi₂Al₂O at 1.2 Å, O at 1.5 Å, O₄ at 2.6 Å (the cut goes through a plane of O₄, and leaves it partly filled, with O₂)", "on_the_relaxed_bare_face": "each element's outermost atom lies at a depth of 0.0 Å for O, 0.7 Å for Bi and 1.1 Å for Al", "hse06_gap_eV": 3.56, "r2scan_rvv10_gap_without_spin_orbit_coupling_eV": 3.33, "spin_orbit_coupling_included": true, "bare_ionisation_energy_eV": null, "bare_electron_affinity_eV": null}, "film": {"formula": "AuZn", "space_group": "Pm-3m", "lattice_lengths_A": [3.14, 3.14, 3.14], "face": "(110)", "cells_in_the_ending": 1, "outer_planes_before_relaxing": "AuZn, AuZn at 2.2 Å", "on_the_relaxed_bare_face": "each element's outermost atom lies at a depth of 0.0 Å for Zn and 0.1 Å for Au", "note": "The lattice lengths are the unstrained crystal's, and the bare levels the strained film's.", "bare_work_function_eV": 4.98}, "fit": "3 cells of AuZn(110) on 1 of BiAlO₃(11-20), with [1-11] along [1-10-1], in 40.9 Å² and 106 atoms; the film is strained by −0.6% and −1.6% in the plane and +1.3% along its normal", "values": {"electron_barrier_eV": 0.82, "hole_barrier_eV": 2.73, "work_of_separation_J_per_m2": null, "shortest_distance_across_A": 1.93, "interface_dipole_eV": null}, "standard_errors": {}, "definitions": {"electron_barrier_eV": "The substrate's conduction edge less the Fermi level.", "hole_barrier_eV": "The Fermi level less the substrate's valence edge.", "work_of_separation_J_per_m2": "The energy to part the interface into two relaxed slabs, with the film still strained.", "shortest_distance_across_A": "The shortest distance between an atom of the substrate and one of the film.", "interface_dipole_eV": "How far joining raises the film's levels against the substrate's, from where a common vacuum level puts them."}, "search": ["BiAlO₃ ends, before relaxing and in one cell of its face, in O₂, Bi₂Al₂O at 1.2 Å, O at 1.5 Å, O₄ at 2.6 Å (the cut goes through a plane of O₄, and leaves it partly filled, with O₂)", "AuZn ends, before relaxing and in one cell of its face, in AuZn, AuZn at 2.2 Å"], "other_endings": null, "bonding": "shortest distance across 1.93 Å (Zn–O, the film's atom first); contacts within 1.17 times their covalent radii and 0.7 Å of both atoms' shortest: Zn–O 9.8 per nm² at 1.93–2.11 Å, Au–Bi 4.9 per nm² at 2.78–2.94 Å", "structure": {"cell_A": [[5.388, 0.0, 0.0], [0.073, 7.593, 0.0], [0.0, 0.0, 44.8]], "symbols": "O O O Bi Bi Al Al O O O O O O Bi Bi Al Al O O O O O O Bi Bi Al Al O O O O O O Bi Bi Al Al O O O O O O Bi Bi Al Al O O O O O O Bi Bi Al Al O O O O O O Bi Bi Al Al O O O Au Zn Au Zn Au Zn Au Zn Au Zn Au Zn Au Zn Au Zn Au Zn Au Zn Au Zn Au Zn Au Zn Au Zn Au Zn Au Zn Au Zn Au Zn", "substrate_atoms": 70, "positions_from_the_learned_potential_A": [[1.23, 2.21, 6.79], [4.51, 5.86, 6.63], [3.18, 0.38, 7.5], [5.33, 0.05, 7.53], [0.2, 3.83, 7.75], [3.21, 5.83, 7.87], [2.71, 2.1, 7.83], [3.01, 3.98, 7.85], [4.57, 2.13, 8.87], [1.72, 6.19, 8.91], [4.39, 6.18, 9.23], [1.88, 2.04, 9.41], [0.51, 4.07, 10.18], [2.79, 3.83, 10.5], [2.76, 0.03, 10.43], [0.29, 2.1, 10.42], [0.36, 5.93, 10.43], [0.45, 0.25, 10.68], [1.93, 5.85, 11.61], [4.35, 2.37, 11.7], [1.65, 2.42, 11.89], [4.62, 5.86, 11.93], [3.15, 0.26, 12.91], [0.06, 0.04, 13.12], [0.1, 3.84, 13.12], [3.06, 5.91, 13.12], [3.02, 2.12, 13.12], [3.19, 4.06, 13.34], [4.58, 2.07, 14.31], [1.71, 6.17, 14.39], [4.41, 6.17, 14.52], [1.89, 2.07, 14.61], [0.5, 4.06, 15.58], [2.79, 3.84, 15.8], [2.76, 0.04, 15.8], [0.33, 2.12, 15.8], [0.37, 5.91, 15.8], [0.46, 0.26, 16.01], [1.92, 5.86, 16.99], [4.37, 2.37, 17.07], [1.68, 2.37, 17.2], [4.62, 5.86, 17.28], [3.15, 0.26, 18.26], [0.06, 0.04, 18.47], [0.1, 3.84, 18.47], [3.06, 5.91, 18.47], [3.02, 2.12, 18.47], [3.19, 4.06, 18.69], [4.59, 2.09, 19.65], [1.74, 6.12, 19.75], [4.39, 6.13, 19.92], [1.89, 2.11, 19.97], [0.51, 4.07, 21.05], [2.77, 3.93, 21.06], [2.71, 0.07, 21.08], [0.34, 2.07, 21.13], [0.34, 5.97, 21.21], [0.47, 0.25, 21.24], [1.92, 5.91, 22.3], [4.4, 2.36, 22.34], [1.65, 2.26, 22.62], [4.67, 5.86, 22.81], [3.22, 0.23, 23.74], [0.07, 0.14, 24.29], [0.07, 3.84, 23.72], [3.02, 5.88, 23.69], [3.14, 2.11, 23.63], [3.21, 4.02, 23.88], [4.53, 2.11, 24.87], [2.07, 6.02, 25.2], [1.89, 6.01, 38.06], [0.94, 0.95, 38.17], [0.11, 7.28, 35.82], [2.8, 7.28, 35.85], [1.89, 6.02, 33.61], [0.94, 0.96, 33.61], [5.44, 7.28, 31.47], [2.72, 7.23, 31.33], [1.96, 5.96, 28.85], [0.98, 0.85, 29.26], [5.34, 7.41, 27.09], [2.79, 7.24, 26.58], [3.64, 0.95, 38.06], [2.76, 3.49, 38.17], [1.85, 2.22, 35.82], [4.54, 2.22, 35.85], [3.64, 0.96, 33.61], [2.76, 3.49, 33.61], [1.95, 2.26, 31.33], [4.62, 2.24, 31.41], [3.65, 0.99, 29.23], [2.88, 3.53, 28.91], [1.69, 2.04, 26.93], [4.32, 2.27, 26.82], [0.07, 3.48, 38.06], [4.58, 6.02, 38.17], [3.67, 4.75, 35.82], [0.98, 4.75, 35.85], [0.07, 3.49, 33.61], [4.58, 6.02, 33.61], [3.63, 4.72, 31.35], [0.98, 4.79, 31.34], [0.2, 3.41, 29.21], [4.64, 6.01, 29.28], [4.51, 4.81, 26.94], [1.78, 4.55, 26.43]], "relaxed_positions_A": [[1.23, 2.21, 6.79], [4.51, 5.86, 6.63], [3.18, 0.38, 7.5], [5.33, 0.05, 7.53], [0.2, 3.83, 7.75], [3.21, 5.83, 7.87], [2.71, 2.1, 7.83], [3.01, 3.98, 7.85], [4.57, 2.13, 8.87], [1.72, 6.19, 8.91], [4.39, 6.18, 9.23], [1.88, 2.04, 9.41], [0.51, 4.07, 10.18], [2.79, 3.83, 10.5], [2.76, 0.03, 10.43], [0.29, 2.1, 10.42], [0.36, 5.93, 10.43], [0.45, 0.25, 10.68], [1.93, 5.85, 11.61], [4.35, 2.37, 11.7], [1.65, 2.42, 11.89], [4.62, 5.86, 11.93], [3.15, 0.26, 12.91], [0.06, 0.04, 13.12], [0.1, 3.84, 13.12], [3.06, 5.91, 13.12], [3.02, 2.12, 13.12], [3.19, 4.06, 13.34], [4.58, 2.07, 14.31], [1.71, 6.17, 14.39], [4.41, 6.17, 14.52], [1.89, 2.07, 14.61], [0.5, 4.06, 15.58], [2.79, 3.84, 15.8], [2.76, 0.04, 15.8], [0.33, 2.12, 15.8], [0.37, 5.91, 15.8], [0.46, 0.26, 16.01], [1.92, 5.86, 16.99], [4.37, 2.37, 17.07], [1.68, 2.37, 17.2], [4.62, 5.86, 17.28], [3.15, 0.26, 18.26], [0.06, 0.04, 18.47], [0.1, 3.84, 18.47], [3.06, 5.91, 18.47], [3.02, 2.12, 18.47], [3.19, 4.06, 18.69], [4.61, 2.07, 19.61], [1.73, 6.15, 19.75], [4.4, 6.15, 19.9], [1.91, 2.08, 19.97], [0.51, 4.07, 20.92], [2.76, 3.91, 21.07], [2.69, 0.1, 21.09], [0.32, 2.1, 21.15], [0.33, 5.95, 21.22], [0.46, 0.26, 21.27], [1.88, 5.87, 22.34], [4.34, 2.42, 22.28], [1.65, 2.32, 22.6], [4.64, 5.79, 22.79], [3.22, 0.24, 23.63], [0.07, 0.12, 24.34], [0.09, 3.89, 23.91], [3.03, 5.95, 23.68], [3.15, 2.1, 23.58], [3.16, 4.01, 24.02], [4.51, 2.05, 24.84], [2.41, 6.06, 25.34], [1.84, 5.86, 38.1], [0.9, 0.8, 38.21], [0.06, 7.13, 35.86], [2.75, 7.13, 35.89], [1.84, 5.87, 33.65], [0.9, 0.81, 33.65], [5.37, 7.06, 31.35], [2.67, 7.06, 31.35], [1.68, 5.86, 29.02], [0.88, 0.81, 29.23], [5.27, 7.37, 27.08], [2.6, 7.29, 26.82], [3.59, 0.8, 38.1], [2.72, 3.33, 38.21], [1.81, 2.07, 35.86], [4.5, 2.07, 35.89], [3.59, 0.81, 33.65], [2.72, 3.34, 33.65], [1.88, 2.07, 31.37], [4.56, 2.01, 31.47], [3.54, 0.86, 29.2], [2.75, 3.48, 29.0], [1.62, 2.17, 26.97], [4.28, 2.24, 26.85], [0.02, 3.33, 38.1], [4.54, 5.87, 38.21], [3.63, 4.6, 35.86], [0.93, 4.6, 35.89], [0.02, 3.34, 33.65], [4.54, 5.87, 33.65], [3.7, 4.57, 31.38], [1.03, 4.62, 31.42], [0.03, 3.31, 29.33], [4.31, 5.8, 29.01], [5.39, 4.61, 26.76], [2.78, 4.3, 26.07]], "largest_force_eV_per_A": 0.053}, "notes_on_the_results": {"warnings": ["BiAlO₃'s bare levels, and so the dipole, are those of its partly filled plane, and may be far from a real surface's. So may the line-up, where the crystals hardly bond.", "The joined cell has rearranged, moving an atom of Zn in AuZn by 2.0 Å, and another search could end elsewhere.", "The crystals have begun to react or mix, and the values include that. These atoms have lost at least half of their shortest bonds to their own crystal, and are bonded to the other: 1 Zn of AuZn (from Au to O).", "Alone, the slab of BiAlO₃ has rearranged, moving an atom of O by 2.3 Å. Its bare levels are that slab's, and the work is measured against it.", "The method joins the film to the table's slab again only where under 0.5 J/m² of work is left, so this joined cell is the search's own, and may not be the lowest. A lower one would have a higher work, and could have another line-up and dipole.", "The comparison with measurements had each search's own bare slabs and joined cell, so it doesn't test a work that is found this way.", "The comparison with measurements had no search of the whole zone, and took every spin–orbit shift from r²SCAN, so it doesn't test how the edges of BiAlO₃ are found here."], "why_null": "Values of bare_ionisation_energy_eV, bare_electron_affinity_eV, work_of_separation_J_per_m2, interface_dipole_eV and other_endings that aren't known to be sound are left out."}, "run_times": ["structure search with the learned potential PET-MAD and D3 (106 atoms): 348 s on 16 vCPUs (AMD EPYC).", "r²SCAN+rVV10 potentials and edges of a bulk crystal in our DFT code (10 atoms): 5 s on 16 vCPUs (AMD EPYC).", "HSE06 band edges of a bulk crystal in our DFT code (10 atoms): 10 s on 16 vCPUs (AMD EPYC).", "r²SCAN+rVV10 relaxation of a slab in our DFT code, 9 runs (36 to 106 atoms): 38 to 1,357 s each on 16 vCPUs (AMD EPYC, Intel Xeon).", "r²SCAN+rVV10 single point of a slab in our DFT code, 7 runs (36 to 106 atoms): 50 to 355 s each on 16 vCPUs (AMD EPYC, Intel Xeon).", "r²SCAN+rVV10 single point of the table's slab in our DFT code (70 atoms): 44 s on 16 vCPUs (AMD EPYC).", "HSE06 band edges of BiAlO₃, at listed points and over the zone, in our DFT code (10 atoms): 27 s on 16 vCPUs (AMD EPYC).", "HSE06 band edges of BiAlO₃ over the zone, without and with spin–orbit coupling, each started from r²SCAN, in our DFT code (10 atoms): 549 s on 16 vCPUs (Intel Xeon)."]}